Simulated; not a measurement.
{"series": "Adsorption of SiH3(NSi2H6) on α-Al₂O₃(0001)", "what_changes": "how the surface is ended", "about": "These values are gathered from the members' own records, and the series may have further members that aren't given here. A pair of members is compared in the methods that have both. The methods disagree on it if two put it in opposite orders, each by more than any stated margin, and it's otherwise too close to tell if one is within that margin. Signs are counted likewise. A percentage is null where the mean size is within the margin. Agreement between methods doesn't show that they're right.", "quantities": [{"quantity": "adsorption energy, in eV", "methods_and_checks": ["Plane-wave PAW DFT, with one adsorbate in a periodic slab's cell. A learned potential proposed the poses, r²SCAN+rVV10 relaxed the best, and the other functionals took its lowest structure, which they relaxed again on metals and left as it was elsewhere, so another form may be lower in them. Each value is for the lowest structure found in which the adsorbate stays whole, counted from the clean slab and the free adsorbate, and is negative for binding. A member that reacted in every start, or in effect in its lowest structure, is missing. Reactions weren't searched for and no barrier was calculated, so a member with no remark on a lower product may be only metastable too. Members can also differ in their cell, as each one's coverage shows, and unlike surfaces in their slab's thickness and in how fully they're ended."], "members": [{"member": "bare α-Al₂O₃(0001)", "note": "0.7 per nm²; Si bonded to the surface's O at 1.71 Å; the search also met a lower product of a reaction, at -2.51 eV in r²SCAN+rVV10; its class is unchecked against measurements", "r²SCAN+rVV10": -2.04, "rev-vdW-DF2": -1.87, "RPBE-D3": -1.89, "HSE06-D3": -2.33, "ωB97M-V": -2.04}, {"member": "fluorinated α-Al₂O₃(0001), with 15.3 bridging F per nm²", "note": "0.7 per nm²; no bond to the surface; its class is unchecked against measurements", "r²SCAN+rVV10": -0.39, "rev-vdW-DF2": -0.36, "RPBE-D3": -0.42, "HSE06-D3": -0.58, "ωB97M-V": -0.45}, {"member": "hydroxylated α-Al₂O₃(0001), with 15.3 bridging OH per nm²", "note": "0.7 per nm²; hydrogen-bonded; its class is unchecked against measurements", "r²SCAN+rVV10": -0.58, "rev-vdW-DF2": -0.55, "RPBE-D3": -0.66, "HSE06-D3": -0.77, "ωB97M-V": -0.66}], "agreement": {"margin": 0.05, "all methods": {"on_each_member's_sign": {"agree": 3, "disagree": 0}, "on_each_pair's_order": {"agree": 3, "disagree": 0}}, "rev-vdW-DF2 against r²SCAN+rVV10": {"on_each_member's_sign": {"agree": 3, "disagree": 0}, "on_each_pair's_order": {"agree": 3, "disagree": 0}, "mean_difference": 0.0767, "mean_absolute_difference_as_percent_of_the_mean_size": 7.6, "mean_absolute_difference_in_changes_between_members_as_percent_of_their_mean_size": 8.5}, "RPBE-D3 against r²SCAN+rVV10": {"on_each_member's_sign": {"agree": 3, "disagree": 0}, "on_each_pair's_order": {"agree": 3, "disagree": 0}, "mean_difference": 0.0133, "mean_absolute_difference_as_percent_of_the_mean_size": 8.6, "mean_absolute_difference_in_changes_between_members_as_percent_of_their_mean_size": 13.9}, "HSE06-D3 against r²SCAN+rVV10": {"on_each_member's_sign": {"agree": 3, "disagree": 0}, "on_each_pair's_order": {"agree": 3, "disagree": 0}, "mean_difference": -0.223, "mean_absolute_difference_as_percent_of_the_mean_size": 22.3, "mean_absolute_difference_in_changes_between_members_as_percent_of_their_mean_size": 6.1}, "ωB97M-V against r²SCAN+rVV10": {"on_each_member's_sign": {"agree": 3, "disagree": 0}, "on_each_pair's_order": {"agree": 3, "disagree": 0}, "mean_difference": -0.0467, "mean_absolute_difference_as_percent_of_the_mean_size": 4.7, "mean_absolute_difference_in_changes_between_members_as_percent_of_their_mean_size": 4.8}}}]}